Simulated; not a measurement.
{"material": "Pnma La₂S₃(100) on Fm-3m LiH(100)", "family": "junctions of semiconductors and insulators", "design": {"substrate": "LiH", "film": "La2S3", "fit": 1}, "method": "Our DFT code. r²SCAN+rVV10 with PAW at 480 eV and a dipole correction, on two stoichiometric slabs that meet at one interface, in vacuum. A metal's slab is about 12 Å thick, and another's about 18 to 22 Å, or less in the densest crystals. The learned potential PET-MAD, with D3, thins the strained film, relaxes each slab's far face, and searches the placings of a few stored endings. It moves a magnetic metal, and some other magnets, only as a whole, and those thin as a usual metal does. For up to three pairs of endings, DFT then relaxes up to 6 Å on each side of the interface, with the rest of the film rigid, and the same atoms of each slab alone. The values are those of the pair with the highest work of separation less the cost of its two cuts, which is the potential's less what the bare slabs gain in DFT. Band edges are the unstrained bulk crystals' in HSE06, plus spin–orbit shifts from r²SCAN in VASP where an element is as heavy as Cu (in a magnet, only with Se, Br, Te or I). They are lined up by the atoms' potentials in each slab's middle, and followed to the interface along any field there. Where a metal's carriers enter r²SCAN's own bands, they are read just behind the relaxed atoms. The crystals were relaxed once beforehand in VASP's r²SCAN+rVV10, and PET-MAD ranked their faces.", "check_against_measurements": {"summary": "The valence offsets were compared with published measurements on 103 pairs, whatever face was measured, and the conduction offsets on 40, many of them derived from measured gaps. They were 0.91 and 0.93 eV off (root mean square). Half of the valence offsets were within 0.38 eV, but 19 missed by over 1 eV, and the worst by 3.9 eV. Sorted afterwards, those with a face that is said to be made neutral by a partly filled plane, or with a warning of a field, did no better than predicting no change, and those with a gap of over 6 eV were about 1.2 eV off. The work and the dipole are unchecked. About a fifth of the library was added after this comparison: most of its magnets, ordered alloys and semimetals, every crystal of over 24 atoms, and those with Pr, Nd or a noble gas.", "properties": {"valence offset": {"bar": "missed, with a mean error in a change of 0.92 eV, against a bar of 0.35 and 1.76 for predicting no change", "least_change_taken_as_resolved": "0.95 eV"}, "conduction offset": {"bar": "missed, with a mean error in a change of 0.70 eV, against a bar of 0.35 and 1.42 for predicting no change", "least_change_taken_as_resolved": "0.95 eV"}}}, "known_limit": "Our DFT code often warns that a k-mesh, which is shifted off Γ, lacks the crystal's symmetry. For 107 bulk crystals with that warning, the HSE06 gaps were within 0.1 eV of VASP's. Its effect on the slabs is untested.", "no_result": "The band edges of bulk La₂S₃ couldn't be calculated, so no DFT was run on the interface. The electrons did not reach self-consistency.", "run_times": ["structure search with the learned potential PET-MAD and D3 (204 atoms): 198 s on 16 vCPUs (Intel Xeon).", "r²SCAN+rVV10 potentials and edges of a bulk crystal in our DFT code, 2 runs (2 to 20 atoms): 5 to 9 s each on 16 vCPUs (AMD EPYC).", "HSE06 band edges of a bulk crystal in our DFT code (2 atoms): 6 s on 16 vCPUs (Intel Xeon).", "HSE06 band edges of a bulk crystal in our DFT code (20 atoms): 6 s on 60 vCPUs (AMD EPYC).", "a step, with no result: 318 s on 16 vCPUs (AMD EPYC)."]}